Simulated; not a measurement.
{"series": "Selective deposition: MoO₂(acac)₂ [bis(acetylacetonato)dioxomolybdenum] on a layer of each inhibitor on bare Mo(110)", "what_changes": "the inhibitor", "about": "These values are gathered from the members' own records, and the series may have further members that aren't given here. A pair of members is compared in the methods that have both. The methods disagree on it if two put it in opposite orders, each by more than any stated margin, and it's otherwise too close to tell if one is within that margin. Signs are counted likewise. A percentage is null where the mean size is within the margin. Agreement between methods doesn't show that they're right.", "quantities": [{"quantity": "the whole precursor's adsorption energy on the full layer, in eV", "methods_and_checks": ["Plane-wave PAW DFT on slabs in the DFT code. Learned potentials proposed the structures, r²SCAN+rVV10 converged them, and any other method is a single point on those. Energies have no zero-point terms. Each member has the fastest of its searched reactions, by transition-state theory at 250 °C and 10 Pa, so the sort can change along the series. A product can fall back until its by-product leaves, or until a further step uses it up, which is assumed to take a second. An H atom that splits off an arriving molecule on a metal is assumed not to return. The layer is one packing in a small periodic cell, on an ideal slab, and a missing molecule repeats in every cell. A real layer has a range of gaps, and boundaries and dirt, and can spread aside to make room. A co-reactant can also change it, as by hydrolysing a silane's remaining ligands. So these numbers don't say whether a real film grows. No barrier in a layer has been checked against a measurement. Forty cases on layers were searched again, from another seed and with twice the effort. In r²SCAN+rVV10, 76 bound states moved by 0.06 eV on average (5% of the binding), and three were lower by 0.2 to 0.9 eV. 126 reactions' tops moved by 0.15 eV (13% of their mean distance from the gas's level): 12 were lower by 0.2 to 1.3 eV, and 14 higher by 0.2 to 1.0. So the fastest rate at 250 °C moved over a hundredfold on 17 of 75 faces. Both searches share their potentials and their rules for sites, and can miss the same path. These are calculated steps on ideal slabs, and no forecast of whether or where a film grows, even where the methods agree. A rule that we built on such steps called 22 of 50 published cases of selective deposition rightly (44%), where always saying “no selectivity” gets 25."], "members": [{"member": "AcOH [acetic acid]", "r²SCAN+rVV10": -3.22, "rev-vdW-DF2": -2.3, "optB88-vdW": -2.74}, {"member": "BuSH [butanethiol]", "r²SCAN+rVV10": -0.81, "rev-vdW-DF2": -0.69, "optB88-vdW": -0.94}, {"member": "Hacac [acetylacetone (enol)]", "r²SCAN+rVV10": -0.89, "rev-vdW-DF2": -0.77, "optB88-vdW": -1.09}, {"member": "SiMe₂(NMe₂)₂ [bis(dimethylamino)dimethylsilane]", "note": "It binds more strongly beyond a barrier to its entry. It's held by a transfer of charge, with no bond, and so this depends on its coverage.", "r²SCAN+rVV10": -1.22, "rev-vdW-DF2": -1.04, "optB88-vdW": -1.37}, {"member": "SiMe₃(NMe₂) [(dimethylamino)trimethylsilane]", "r²SCAN+rVV10": -3.69, "rev-vdW-DF2": -2.88, "optB88-vdW": -3.23}, {"member": "aniline", "r²SCAN+rVV10": -1.18, "rev-vdW-DF2": -1.03, "optB88-vdW": -1.34}], "agreement": {"margin": 0.1, "all methods": {"on_each_member's_sign": {"agree": 6, "disagree": 0}, "on_each_pair's_order": {"agree": 13, "disagree": 0, "too_close_to_tell": 2}}, "rev-vdW-DF2 against r²SCAN+rVV10": {"on_each_member's_sign": {"agree": 6, "disagree": 0}, "on_each_pair's_order": {"agree": 13, "disagree": 0, "too_close_to_tell": 2}, "mean_difference": 0.383, "mean_absolute_difference_as_percent_of_the_mean_size": 20.9, "mean_absolute_difference_in_changes_between_members_as_percent_of_their_mean_size": 28.5}, "optB88-vdW against r²SCAN+rVV10": {"on_each_member's_sign": {"agree": 6, "disagree": 0}, "on_each_pair's_order": {"agree": 13, "disagree": 0, "too_close_to_tell": 2}, "mean_difference": 0.05, "mean_absolute_difference_as_percent_of_the_mean_size": 14.4, "mean_absolute_difference_in_changes_between_members_as_percent_of_their_mean_size": 24.6}}}, {"quantity": "the energy of the fastest reaction's top on the full layer, from the reactants, in eV", "methods_and_checks": ["Plane-wave PAW DFT on slabs in the DFT code. Learned potentials proposed the structures, r²SCAN+rVV10 converged them, and any other method is a single point on those. Energies have no zero-point terms. Each member has the fastest of its searched reactions, by transition-state theory at 250 °C and 10 Pa, so the sort can change along the series. A product can fall back until its by-product leaves, or until a further step uses it up, which is assumed to take a second. An H atom that splits off an arriving molecule on a metal is assumed not to return. The layer is one packing in a small periodic cell, on an ideal slab, and a missing molecule repeats in every cell. A real layer has a range of gaps, and boundaries and dirt, and can spread aside to make room. A co-reactant can also change it, as by hydrolysing a silane's remaining ligands. So these numbers don't say whether a real film grows. No barrier in a layer has been checked against a measurement. Forty cases on layers were searched again, from another seed and with twice the effort. In r²SCAN+rVV10, 76 bound states moved by 0.06 eV on average (5% of the binding), and three were lower by 0.2 to 0.9 eV. 126 reactions' tops moved by 0.15 eV (13% of their mean distance from the gas's level): 12 were lower by 0.2 to 1.3 eV, and 14 higher by 0.2 to 1.0. So the fastest rate at 250 °C moved over a hundredfold on 17 of 75 faces. Both searches share their potentials and their rules for sites, and can miss the same path. These are calculated steps on ideal slabs, and no forecast of whether or where a film grows, even where the methods agree. A rule that we built on such steps called 22 of 50 published cases of selective deposition rightly (44%), where always saying “no selectivity” gets 25."], "members": [{"member": "AcOH [acetic acid]", "note": "MoO₂(acac)₂ → MoO(acac)₂* + O*. Somewhere on its path other bonds changed too, or an inhibitor was pushed up.", "r²SCAN+rVV10": -2.68, "rev-vdW-DF2": -1.8, "optB88-vdW": -2.29}, {"member": "BuSH [butanethiol]", "note": "MoO₂(acac)₂ → C₁₀H₁₃MoO₆* + H*, by C–H scission. Its top is a constrained structure, and no saddle. Somewhere on its path inhibitors have moved across the face, with no barrier calculated for that.", "r²SCAN+rVV10": 4.09, "rev-vdW-DF2": 4.48, "optB88-vdW": 4.32}, {"member": "Hacac [acetylacetone (enol)]", "note": "MoO₂(acac)₂ → MoO(acac)₂* + O*. Its top is a constrained structure, and no saddle. Somewhere on its path inhibitors have moved across the face, with no barrier calculated for that.", "r²SCAN+rVV10": 0.25, "rev-vdW-DF2": 0.49, "optB88-vdW": 0.15}, {"member": "SiMe₂(NMe₂)₂ [bis(dimethylamino)dimethylsilane]", "note": "MoO₂(acac)₂ → C₁₀H₁₃MoO₆* + H*, by C–H scission. Its product has a MoC₁₀H₁₃O₆ with no bond to the face or the layer. Whether that would stay wasn't calculated. Somewhere on its path inhibitors have moved across the face, with no barrier calculated for that.", "r²SCAN+rVV10": -0.18, "rev-vdW-DF2": -0.02, "optB88-vdW": -0.33}, {"member": "SiMe₃(NMe₂) [(dimethylamino)trimethylsilane]", "note": "MoO₂(acac)₂ → C₁₀H₁₃MoO₆* + H*, by C–H scission. Somewhere on its path inhibitors have moved across the face, with no barrier calculated for that.", "r²SCAN+rVV10": -3.23, "rev-vdW-DF2": -2.58, "optB88-vdW": -2.77}, {"member": "aniline", "note": "MoO₂(acac)₂ → MoO(acac)₂* + O*. Its top is a constrained structure, and no saddle.", "r²SCAN+rVV10": -0.28, "rev-vdW-DF2": 0.07, "optB88-vdW": -0.25}], "agreement": {"margin": 0.1, "all methods": {"on_each_member's_sign": {"agree": 4, "disagree": 0, "too_close_to_tell": 2}, "on_each_pair's_order": {"agree": 14, "disagree": 0, "too_close_to_tell": 1}}, "rev-vdW-DF2 against r²SCAN+rVV10": {"on_each_member's_sign": {"agree": 4, "disagree": 0, "too_close_to_tell": 2}, "on_each_pair's_order": {"agree": 14, "disagree": 0, "too_close_to_tell": 1}, "mean_difference": 0.445, "mean_absolute_difference_as_percent_of_the_mean_size": 24.9, "mean_absolute_difference_in_changes_between_members_as_percent_of_their_mean_size": 10.7}, "optB88-vdW against r²SCAN+rVV10": {"on_each_member's_sign": {"agree": 6, "disagree": 0}, "on_each_pair's_order": {"agree": 14, "disagree": 0, "too_close_to_tell": 1}, "mean_difference": 0.143, "mean_absolute_difference_as_percent_of_the_mean_size": 12.7, "mean_absolute_difference_in_changes_between_members_as_percent_of_their_mean_size": 10.4}}}, {"quantity": "the whole precursor's adsorption energy on the layer with one molecule missing, in eV", "methods_and_checks": ["Plane-wave PAW DFT on slabs in the DFT code. Learned potentials proposed the structures, r²SCAN+rVV10 converged them, and any other method is a single point on those. Energies have no zero-point terms. Each member has the fastest of its searched reactions, by transition-state theory at 250 °C and 10 Pa, so the sort can change along the series. A product can fall back until its by-product leaves, or until a further step uses it up, which is assumed to take a second. An H atom that splits off an arriving molecule on a metal is assumed not to return. The layer is one packing in a small periodic cell, on an ideal slab, and a missing molecule repeats in every cell. A real layer has a range of gaps, and boundaries and dirt, and can spread aside to make room. A co-reactant can also change it, as by hydrolysing a silane's remaining ligands. So these numbers don't say whether a real film grows. No barrier in a layer has been checked against a measurement. Forty cases on layers were searched again, from another seed and with twice the effort. In r²SCAN+rVV10, 76 bound states moved by 0.06 eV on average (5% of the binding), and three were lower by 0.2 to 0.9 eV. 126 reactions' tops moved by 0.15 eV (13% of their mean distance from the gas's level): 12 were lower by 0.2 to 1.3 eV, and 14 higher by 0.2 to 1.0. So the fastest rate at 250 °C moved over a hundredfold on 17 of 75 faces. Both searches share their potentials and their rules for sites, and can miss the same path. These are calculated steps on ideal slabs, and no forecast of whether or where a film grows, even where the methods agree. A rule that we built on such steps called 22 of 50 published cases of selective deposition rightly (44%), where always saying “no selectivity” gets 25."], "members": [{"member": "AcOH [acetic acid]", "r²SCAN+rVV10": -3.76, "rev-vdW-DF2": -2.89, "optB88-vdW": -3.2}, {"member": "BuSH [butanethiol]", "r²SCAN+rVV10": -0.86, "rev-vdW-DF2": -0.67, "optB88-vdW": -0.99}, {"member": "Hacac [acetylacetone (enol)]", "r²SCAN+rVV10": -2.95, "rev-vdW-DF2": -2.15, "optB88-vdW": -2.44}, {"member": "SiMe₂(NMe₂)₂ [bis(dimethylamino)dimethylsilane]", "r²SCAN+rVV10": -5.74, "rev-vdW-DF2": -5.04, "optB88-vdW": -5.42}, {"member": "SiMe₃(NMe₂) [(dimethylamino)trimethylsilane]", "r²SCAN+rVV10": -5.73, "rev-vdW-DF2": -5.1, "optB88-vdW": -5.21}, {"member": "aniline", "r²SCAN+rVV10": -5.44, "rev-vdW-DF2": -4.85, "optB88-vdW": -5.1}], "agreement": {"margin": 0.1, "all methods": {"on_each_member's_sign": {"agree": 6, "disagree": 0}, "on_each_pair's_order": {"agree": 14, "disagree": 0, "too_close_to_tell": 1}}, "rev-vdW-DF2 against r²SCAN+rVV10": {"on_each_member's_sign": {"agree": 6, "disagree": 0}, "on_each_pair's_order": {"agree": 14, "disagree": 0, "too_close_to_tell": 1}, "mean_difference": 0.63, "mean_absolute_difference_as_percent_of_the_mean_size": 15.4, "mean_absolute_difference_in_changes_between_members_as_percent_of_their_mean_size": 11.9}, "optB88-vdW against r²SCAN+rVV10": {"on_each_member's_sign": {"agree": 6, "disagree": 0}, "on_each_pair's_order": {"agree": 14, "disagree": 0, "too_close_to_tell": 1}, "mean_difference": 0.353, "mean_absolute_difference_as_percent_of_the_mean_size": 9.7, "mean_absolute_difference_in_changes_between_members_as_percent_of_their_mean_size": 12.3}}}, {"quantity": "the energy of the fastest reaction's top on the layer with one molecule missing, from the reactants, in eV", "methods_and_checks": ["Plane-wave PAW DFT on slabs in the DFT code. Learned potentials proposed the structures, r²SCAN+rVV10 converged them, and any other method is a single point on those. Energies have no zero-point terms. Each member has the fastest of its searched reactions, by transition-state theory at 250 °C and 10 Pa, so the sort can change along the series. A product can fall back until its by-product leaves, or until a further step uses it up, which is assumed to take a second. An H atom that splits off an arriving molecule on a metal is assumed not to return. The layer is one packing in a small periodic cell, on an ideal slab, and a missing molecule repeats in every cell. A real layer has a range of gaps, and boundaries and dirt, and can spread aside to make room. A co-reactant can also change it, as by hydrolysing a silane's remaining ligands. So these numbers don't say whether a real film grows. No barrier in a layer has been checked against a measurement. Forty cases on layers were searched again, from another seed and with twice the effort. In r²SCAN+rVV10, 76 bound states moved by 0.06 eV on average (5% of the binding), and three were lower by 0.2 to 0.9 eV. 126 reactions' tops moved by 0.15 eV (13% of their mean distance from the gas's level): 12 were lower by 0.2 to 1.3 eV, and 14 higher by 0.2 to 1.0. So the fastest rate at 250 °C moved over a hundredfold on 17 of 75 faces. Both searches share their potentials and their rules for sites, and can miss the same path. These are calculated steps on ideal slabs, and no forecast of whether or where a film grows, even where the methods agree. A rule that we built on such steps called 22 of 50 published cases of selective deposition rightly (44%), where always saying “no selectivity” gets 25."], "members": [{"member": "AcOH [acetic acid]", "note": "MoO₂(acac)₂ → C₁₀H₁₃MoO₆* + H*, by C–H scission.", "r²SCAN+rVV10": -2.59, "rev-vdW-DF2": -1.8, "optB88-vdW": -2.13}, {"member": "BuSH [butanethiol]", "note": "MoO₂(acac)₂ → C₁₀H₁₃MoO₆* + H*, by C–H scission. Its product has a MoC₁₀H₁₃O₆ with no bond to the face or the layer. Whether that would stay wasn't calculated.", "r²SCAN+rVV10": 0.66, "rev-vdW-DF2": 0.99, "optB88-vdW": 0.63}, {"member": "Hacac [acetylacetone (enol)]", "note": "MoO₂(acac)₂ → C₁₀H₁₃MoO₆* + H*, by C–H scission. Somewhere on its path inhibitors have moved across the face, with no barrier calculated for that.", "r²SCAN+rVV10": -2.33, "rev-vdW-DF2": -1.49, "optB88-vdW": -1.71}, {"member": "SiMe₂(NMe₂)₂ [bis(dimethylamino)dimethylsilane]", "note": "MoO₂(acac)₂ → C₁₀H₁₃MoO₆* + H*, by C–H scission.", "r²SCAN+rVV10": -5.06, "rev-vdW-DF2": -4.37, "optB88-vdW": -4.63}, {"member": "SiMe₃(NMe₂) [(dimethylamino)trimethylsilane]", "note": "MoO₂(acac)₂ → C₁₀H₁₃MoO₆* + H*, by C–H scission.", "r²SCAN+rVV10": -5.53, "rev-vdW-DF2": -4.92, "optB88-vdW": -4.99}, {"member": "aniline", "note": "MoO₂(acac)₂ → C₁₀H₁₃MoO₆* + H*, by C–H scission.", "r²SCAN+rVV10": -4.42, "rev-vdW-DF2": -3.79, "optB88-vdW": -3.87}], "agreement": {"margin": 0.1, "all methods": {"on_each_member's_sign": {"agree": 6, "disagree": 0}, "on_each_pair's_order": {"agree": 15, "disagree": 0}}, "rev-vdW-DF2 against r²SCAN+rVV10": {"on_each_member's_sign": {"agree": 6, "disagree": 0}, "on_each_pair's_order": {"agree": 15, "disagree": 0}, "mean_difference": 0.648, "mean_absolute_difference_as_percent_of_the_mean_size": 18.9, "mean_absolute_difference_in_changes_between_members_as_percent_of_their_mean_size": 7.7}, "optB88-vdW against r²SCAN+rVV10": {"on_each_member's_sign": {"agree": 6, "disagree": 0}, "on_each_pair's_order": {"agree": 15, "disagree": 0}, "mean_difference": 0.428, "mean_absolute_difference_as_percent_of_the_mean_size": 12.8, "mean_absolute_difference_in_changes_between_members_as_percent_of_their_mean_size": 9.0}}}]}